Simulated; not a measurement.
{"property": "nucleation of a metal on a surface: a small cluster, flat against heaped", "metal": "Mn", "atoms": 6, "substrate": "bare wurtzite ZnO(10-10)", "series": ["Mn clusters on bare wurtzite ZnO(10-10), by the number of atoms", "Clusters of 6 atoms on bare wurtzite ZnO(10-10), by the metal", "Clusters of 6 Mn atoms, by the substrate"], "slab": "The slab was cut from the bulk crystal, with 4 bilayers, of which the lowest 2 are held. Its back is bare and relaxed. Its cell has 128 atoms.", "method": "Plane-wave PAW DFT, with a dipole correction, a 2×2 k-mesh shifted off Γ and 0.03 eV of Gaussian smearing, from which the energies are extrapolated to none. r²SCAN+rVV10 (cutoff 570 eV) chose the structures. PBEsol (510 eV) and rev-vdW-DF2 (510 eV) relaxed those again wherever they give a value, with no wider search. All are on r²SCAN+rVV10's lattice. HSE06+D3(BJ) (510 eV) gives single points on r²SCAN+rVV10's structures. In the DFT code each final energy had a search for lower electronic states with collinear spins, which doesn't try every magnetic order. There is no spin–orbit, zero-point or thermal term, and no vibrations were calculated. The free atom is in each method's lowest state, which needn't be the real atom's.", "search": "The learned potentials PET-MAD-S v1.6.0 and PET-OMat-S v1.0.0 (with D3) and a third one relaxed 490 random, grown and altered starts, and any that split or came within 4.3 Å of its periodic image was dropped. r²SCAN+rVV10 at 450 eV on a 1×1 k-mesh shifted off Γ began to relax 24 of their low structures, and went on with 8, of which 4 had the full settings. A potential also chose some of the relaxations' steps, but every structure here ends on DFT's own forces (at most 0.06 eV/Å, or 0.08 in the other relaxed methods).", "definitions": "A cluster is heaped if an atom sits on top of others, or stands over 1.2 Å above one and clearly further from the slab, so an upright one counts. Any other is called flat, and can be tilted, puckered or even three-dimensional. Either may be a saddle. One under which a bond of the slab has parted counts apart, as reacted. Reactions, alloying and defects weren't searched for. But for their difference, the energies are of the lower of flat and heaped, and a positive binding is a gain.", "known_errors": "This method missed our own marks against measurements. In r²SCAN+rVV10, dimers' binding on metals had a median error of 47% (0.09 eV; always guessing the measured median gives 34%), too strong in 6 of 14, with the right sign in 10 of 11 changes over 0.1 eV. Lone atoms' binding, nearly all on metals, had a median error of 26% (0.53 eV; always guessing the measured median gives 15%), too strong in 21 of 26, with the right sign in 48 of 62 changes over 0.1 eV. Whether the flat cluster of six is the lower gave the observed wetting in 50 of 59 pairs, and wrongly said 'wets' in 9 and 'does not wet' in 0, while guessing that metals alone are wetted gets 50. No nitride, silica or passivated face was among these. A search of twice the effort from another seed, on 25 random pairs of this sort, ended over 0.1 eV lower for 8 of 129 structures and as much higher for 1 (by at most 1.2 eV, or 11% of that one's binding against free atoms). It found 6 forms that the first hadn't, and missed 3. With a denser mesh (and a metal one layer thicker) or a wider sheet, the binding per atom of 12 clusters of four against free atoms moved by at most 0.09 eV (2%). Heaped less flat moved by at most 0.11 eV (10% of its mean size), but for one case whose new search missed the lowest heap, by 2.0 eV.", "doubts": ["Some of these results are doubtful; see the notes after them."], "note": "Its flat form's atoms differ in height by 1.2 Å, so that form isn't a level layer.", "energies_eV": {"heaped less flat, for the whole cluster (positive if flat is lower)": {"r²SCAN+rVV10": -0.02, "PBEsol": -0.09, "rev-vdW-DF2": -0.01, "HSE06+D3(BJ)": 0.1}, "binding per atom, against lone adatoms": {"r²SCAN+rVV10": 0.22, "PBEsol": 0.28, "rev-vdW-DF2": 0.13, "HSE06+D3(BJ)": 0.25}, "binding of the last atom, against a lone adatom": {"r²SCAN+rVV10": 0.19, "PBEsol": 0.2, "rev-vdW-DF2": 0.14}, "binding per atom, against free atoms": {"r²SCAN+rVV10": 2.61, "PBEsol": 2.86, "rev-vdW-DF2": 2.53, "HSE06+D3(BJ)": 2.22}, "binding against two clusters, of 4 and 2 atoms": {"r²SCAN+rVV10": 0.08, "PBEsol": 0.15, "rev-vdW-DF2": 0.03, "HSE06+D3(BJ)": 0.39}, "binding against two clusters, of 3 and 3 atoms": {"r²SCAN+rVV10": 0.47, "PBEsol": 1.09, "rev-vdW-DF2": 0.76}}, "agreement_on_the_sign": {"heaped less flat, for the whole cluster (positive if flat is lower)": "the methods disagree", "binding per atom, against lone adatoms": "all 4 methods agree"}, "structures_in_r²SCAN+rVV10": {"surface_cell_ang": [[12.9, 0.0], [0.0, 10.39]], "flat": {"shape": "three-dimensional", "raised_atoms": 0, "distances_between_neighbours_ang": [2.59, 2.62, 2.63, 2.74, 2.76, 2.8, 3.11, 3.24], "each_atom's_nearest_in_the_slab_ang": ["O 1.93", "O 1.98", "Zn 2.63", "O 2.03", "O 1.99", "O 1.95"], "heights_over_the_clean_slab's_highest_atom_but_H_ang": [1.69, 1.65, 2.77, 1.64, 1.79, 1.62], "largest_move_of_a_slab_atom_but_H_ang": 0.77, "bader_charge_e": 2.55, "atoms'_Hirshfeld_moments_muB": [4.3, -4.5, -4.5, 4.4, 4.6, -4.7], "moment_of_the_cell_muB": 0.0, "highest_filled_and_lowest_empty_level_on_the_mesh_from_the_vacuum_eV": [-4.26, -3.81], "binding_within_the_cluster_lifted_off_and_frozen_eV": 5.36, "binding_of_that_frozen_cluster_to_the_slab_eV": 10.29, "distance_to_its_periodic_image_ang": 5.2, "atoms_from_its_middle_ang": ["Mn -0.55 -2.13 -0.17", "Mn -3.11 -1.56 -0.21", "Mn 0.09 0.14 0.91", "Mn 2.14 -1.33 -0.22", "Mn 1.91 1.77 -0.07", "Mn -0.48 3.11 -0.24"], "nearest_slab_atoms_ang": ["O -0.46 -2.95 -1.92", "O -0.45 2.38 -2.05", "O -3.64 -2.71 -1.74", "O 2.71 2.44 -1.77", "O 2.73 -2.60 -1.69", "Zn 2.82 0.43 -2.00", "Zn -3.56 0.54 -1.72", "Zn -0.39 0.38 -1.67", "Zn -0.45 5.45 -1.57", "Zn -2.02 -2.11 -2.84", "Zn 1.08 -2.10 -2.83", "Zn -2.13 3.04 -2.83", "Zn 1.18 3.10 -2.83", "O 1.18 -0.16 -2.92", "O -1.98 -0.17 -2.81", "Zn -5.30 -2.05 -2.68"]}, "heaped": {"shape": "three-dimensional", "raised_atoms": 1, "distances_between_neighbours_ang": [2.65, 2.66, 2.67, 2.67, 2.8, 2.81, 3.1, 3.1, 3.22, 3.23], "each_atom's_nearest_in_the_slab_ang": ["O 2.06", "O 1.98", "O 2.18, O 2.29", "O 2.22, O 2.23", "O 1.98", "Zn 2.77"], "heights_over_the_clean_slab's_highest_atom_but_H_ang": [1.77, 1.74, 1.3, 1.3, 1.73, 2.72], "largest_move_of_a_slab_atom_but_H_ang": 0.78, "bader_charge_e": 3.02, "atoms'_Hirshfeld_moments_muB": [4.5, -4.5, -4.5, -4.5, -4.5, 4.5], "moment_of_the_cell_muB": -10.0, "highest_filled_and_lowest_empty_level_on_the_mesh_from_the_vacuum_eV": [-3.87, -3.76], "binding_within_the_cluster_lifted_off_and_frozen_eV": 6.18, "binding_of_that_frozen_cluster_to_the_slab_eV": 9.49, "distance_to_its_periodic_image_ang": 5.8, "atoms_from_its_middle_ang": ["Mn -0.01 2.64 0.01", "Mn 2.09 0.99 -0.02", "Mn 1.56 -2.15 -0.46", "Mn -1.54 -2.17 -0.46", "Mn -2.10 0.98 -0.03", "Mn 0.00 -0.30 0.96"], "nearest_slab_atoms_ang": ["O -3.12 1.58 -1.63", "O 3.09 1.60 -1.63", "O -0.02 1.72 -1.83", "O 2.98 -3.34 -1.61", "O -3.02 -3.34 -1.62", "O -0.02 -3.36 -1.57", "Zn -3.20 -0.47 -1.78", "Zn 3.18 -0.44 -1.79", "Zn -1.52 -2.98 -2.91", "Zn 1.46 -2.98 -2.90", "O 1.55 -1.00 -2.81", "O -1.57 -1.00 -2.82", "Zn -0.02 4.92 -1.34", "Zn -0.01 -0.26 -1.81", "Zn -1.66 2.41 -2.71", "Zn 1.62 2.42 -2.70"]}}, "states_in_HSE06+D3(BJ)": {"flat": {"moment_of_the_cell_muB": 0.0, "highest_filled_and_lowest_empty_level_on_the_mesh_from_the_vacuum_eV": [-4.23, -3.41]}, "heaped": {"moment_of_the_cell_muB": -10.0, "highest_filled_and_lowest_empty_level_on_the_mesh_from_the_vacuum_eV": [-3.63, -3.4]}, "clean slab": {"band_edges_from_the_vacuum_on_a_2x2_mesh_through_Gamma_eV": [-6.7, -4.17]}, "D3's_part_of_heaped_less_flat_which_can_jump_with_coordination_eV": -0.09}, "lone_adatom": {"binding_against_the_free_atom_eV": {"r²SCAN+rVV10": 2.39, "PBEsol": 2.58, "rev-vdW-DF2": 2.4, "HSE06+D3(BJ)": 1.96}, "in_r²SCAN+rVV10": {"each_atom's_nearest_in_the_slab_ang": ["O 2.03, O 2.04"], "heights_over_the_clean_slab's_highest_atom_but_H_ang": [1.45], "largest_move_of_a_slab_atom_but_H_ang": 0.35, "bader_charge_e": 0.74, "atoms'_Hirshfeld_moments_muB": [4.9], "moment_of_the_cell_muB": 5.0, "highest_filled_and_lowest_empty_level_on_the_mesh_from_the_vacuum_eV": [-4.61, -3.91]}}, "free_atom's_unpaired_electrons": {"r²SCAN+rVV10": 5.0, "PBEsol": 5.0, "rev-vdW-DF2": 5.0, "HSE06+D3(BJ)": 5.0}, "clean_slab_in_r²SCAN+rVV10": {"band_edges_from_the_vacuum_on_a_2x2_mesh_through_Gamma_eV": [-5.91, -4.65]}, "other_runs": "Those of the lone adatom, the clean slab and the other references are in this pair's record of two atoms, and each smaller cluster's in its own.", "notes_on_the_results": {"doubts": ["The lone adatom is only metastable. A separate search found one that stretches or opens a bond of the surface, and is more strongly bound by 0.84 eV in r²SCAN+rVV10 (26% of its binding).", "With 6 Mn a learned potential gave a lower structure that came too near its periodic image, such as an endless chain, so a larger cell may hold a lower and longer shape.", "With 3 and 4 Mn a reacted structure lies lower in r²SCAN+rVV10, so the intact ones that the energies use are only metastable.", "The program questioned the state or energy of the heaped cluster in HSE06+D3(BJ) (gap_may_close)."]}, "run_times": ["relaxations with a learned potential, and not DFT, 5 runs (134 atoms): 1 to 28 s each on one shared H100.", "search for a cluster's structures on the learned potential PET-MAD-S v1.6.0 (134 atoms): 1,153 s on 8 vCPUs (AMD EPYC).", "search for a cluster's structures on the learned potential PET-OMat-S v1.0.0 (134 atoms): 995 s on 8 vCPUs (AMD EPYC).", "r²SCAN+rVV10 points of a first look at a cluster, in the DFT code, 11 runs (134 atoms): 204 to 787 s each on 8 vCPUs (AMD EPYC, AMD EPYC 9755, Intel Xeon).", "r²SCAN+rVV10 points of a first look at a cluster (first steps chosen on PET-MAD-S v1.6.0, corrected to them), in the DFT code, 7 runs (134 atoms): 478 to 2,498 s each on 8 vCPUs (AMD EPYC, Intel Xeon).", "r²SCAN+rVV10 points of a first look at a cluster (first steps chosen on PET-OMat-S v1.0.0, corrected to them), in the DFT code, 6 runs (134 atoms): 281 to 607 s each on 8 vCPUs (AMD EPYC, AMD EPYC 9755).", "r²SCAN+rVV10 points that relax a cluster, in the DFT code, 6 runs (134 atoms): 198 to 505 s each on 8 vCPUs (AMD EPYC, Intel Xeon).", "r²SCAN+rVV10 points that relax a cluster (first steps chosen on PET-OMat-S v1.0.0, corrected to them), in the DFT code, 2 runs (134 atoms): 309 to 503 s each on 8 vCPUs (AMD EPYC).", "r²SCAN+rVV10 points that relax a cluster, with the search for lower states, in the DFT code, 3 runs (134 atoms): 1,284 to 2,954 s each on 16 vCPUs (AMD EPYC, Intel Xeon).", "r²SCAN+rVV10 points that relax a cluster, with the search for lower states (first steps chosen on PET-OMat-S v1.0.0, corrected to them), in the DFT code (134 atoms): 3,642 s on 16 vCPUs (Intel Xeon).", "PBEsol points that relax a cluster, with the search for lower states, in the DFT code, 2 runs (134 atoms): 716 to 2,018 s each on 16 vCPUs (AMD EPYC, Intel Xeon).", "rev-vdW-DF2 points that relax a cluster, with the search for lower states, in the DFT code, 2 runs (134 atoms): 729 to 750 s each on 16 vCPUs (AMD EPYC).", "HSE06+D3(BJ) single point of a cluster on its slab, with the search for lower states, in the DFT code, 2 runs (134 atoms): 5,519 to 8,850 s each on 32 vCPUs (AMD EPYC 9755).", "r²SCAN+rVV10 single points of a cluster lifted off its slab, with the search for lower states, in the DFT code, 2 runs (6 atoms): 707 to 1,184 s each on 8 vCPUs (AMD EPYC 9755, Intel Xeon)."]}